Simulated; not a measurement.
{"material": "R-3m Pt₃Te₄(0001) on I4₁/amd ZrSiO₄(100)", "family": "metals on semiconductors and insulators", "design": {"substrate": "ZrSiO4", "film": "Pt3Te4", "fit": 1}, "method": "One abrupt interface between two stoichiometric slabs in vacuum, at 0 K, with the film strained to the substrate. Indices are on the axes of each space group's standard setting. Each crystal was relaxed beforehand in r²SCAN+rVV10 in VASP. The learned potential PET-MAD ranked its faces and endings, and with D3 chose the arrangement, and but for magnetic metals and some other magnets set the film's thinning and inner displacements and each slab's far face, which DFT holds as they are. r²SCAN+rVV10 in our DFT code (PAW, 480 eV, dipole correction) relaxed up to 6 Å on each side of the interface, and the same atoms of each slab alone, for up to three pairs of endings. The values are those of the pair with the highest work of separation less the cost of its two cuts, which is the potential's less what the bare slabs gain in DFT. Band edges are those of the unstrained bulk crystals in HSE06, plus any spin–orbit shift from r²SCAN in VASP, lined up by the atoms' potentials in each slab's middle, and followed to the interface along any field there.", "check_against_measurements": {"summary": "The barriers were compared with published measurements on 249 pairs, whatever face was measured and with a pair's two barriers related by its measured gap, and were 0.45 eV off for electrons and 0.53 for holes (root mean square), with the largest misses on wide gaps. Their differences between two substrates under one metal beat predicting none, though for electrons only narrowly without the gaps of over 5 eV, but those between two metals on one substrate didn't: they were 0.44 eV off against 0.38, though 70% of those measured at 0.2 eV or more had the right sign. The works were compared with those of 62 pairs, mostly from liquid drops on ceramics or glass and then raised by 28% (the median by which the solid metals' calculated surface energies exceed their liquids' measured surface tensions), and were 0.76 J/m² too high on average, most of all on nitrides, SiC and diamond, and their differences were worse than predicting none (1.04 against 0.54 J/m²). The dipole is unchecked. Where two metals' barriers were calculated to differ by 0.65 eV or more, the measured difference was typically a third of that, so a ranking of metals is the calculation's, and may not hold in real contacts. The 25 electron barriers that were calculated at 0.6 eV or less, with 1.5 eV or more for holes, were 0.5 eV too low on average. About a fifth of the library was added after this comparison: most of its magnets, ordered alloys and semimetals, every crystal of over 24 atoms, and those with Pr, Nd or a noble gas. Eleven electron barriers with those metals, seven of them Cr's, were then 0.77 eV off, or 0.43 without Cr on BN, which was 2.2 eV too low. Three more were stopped unfinished.", "properties": {"electron barrier": {"bar": "missed, with an error in a change of substrate of 0.63 eV, against a bar of 0.40 and 1.31 for predicting no change", "least_change_taken_as_resolved": "0.65 eV"}, "hole barrier": {"bar": "missed, with an error in a change of substrate of 0.80 eV, against a bar of 0.40 and 1.71 for predicting no change", "least_change_taken_as_resolved": "0.8 eV"}}, "failed": {"a barrier's change between two metals on one substrate": "an error of 0.44 eV, against a bar of 0.40 and 0.38 for predicting no change", "work of separation": "an error in a change of 1.04 J/m², against a bar of 0.45 and 0.54 for predicting no change"}}, "known_limit": "Against measurements of liquid metals on crystals with a gap, this method's works of separation did worse than predicting no change. They are those of ideal, clean faces, and can be many times the measured ones, above all on diamond, SiC and nitrides.", "warnings": ["Nothing tests how far the two crystals would react in time, or whether this interface could be grown. Other faces, endings or oxygen contents can give very different values."], "substrate": {"formula": "ZrSiO4", "space_group": "I4_1/amd", "lattice_lengths_A": [6.605, 6.605, 5.99], "face": "(100)", "cells_in_the_ending": 1, "outer_planes_before_relaxing": "O₂, Zr₂Si₂O₄ at 1.2 Å, O₂ at 2.4 Å", "on_the_relaxed_bare_face": "each element's outermost atom lies at a depth of 0.0 Å for O, 1.1 Å for Si and 1.2 Å for Zr", "hse06_gap_eV": 6.49, "r2scan_rvv10_gap_without_spin_orbit_coupling_eV": 5.27, "spin_orbit_coupling_included": true, "bare_ionisation_energy_eV": 9.0, "bare_electron_affinity_eV": 2.51}, "film": {"formula": "Pt3Te4", "space_group": "R-3m", "lattice_lengths_A": [3.997, 3.997, 36.232], "face": "(0001)", "cells_in_the_ending": 1, "outer_planes_before_relaxing": "Te, Pt at 1.2 Å, Pt at 2.7 Å", "on_the_relaxed_bare_face": "each element's outermost atom lies at a depth of 0.0 Å for Te and 1.3 Å for Pt", "note": "The lattice lengths are the unstrained crystal's, and the bare levels the strained film's.", "bare_work_function_eV": 4.73}, "fit": "6 cells of Pt₃Te₄(0001) on 2 of ZrSiO₄(100), with [10-10] along [010], in 79.1 Å² and 186 atoms; the film is strained by −0.1% and −4.6% in the plane and +4.0% along its normal", "values": {"electron_barrier_eV": 2.32, "hole_barrier_eV": 4.17, "work_of_separation_J_per_m2": 0.37, "shortest_distance_across_A": 3.15, "interface_dipole_eV": -0.11}, "standard_errors": {"work_of_separation_J_per_m2": 0.01, "electron_barrier_eV": 0.08, "hole_barrier_eV": 0.08, "interface_dipole_eV": 0.02, "shortest_distance_across_A": 0.01}, "definitions": {"electron_barrier_eV": "The substrate's conduction edge less the Fermi level.", "hole_barrier_eV": "The Fermi level less the substrate's valence edge.", "work_of_separation_J_per_m2": "The energy to part the interface into two relaxed slabs, with the film still strained.", "shortest_distance_across_A": "The shortest distance between an atom of the substrate and one of the film.", "interface_dipole_eV": "How far joining raises the film's levels against the substrate's, from where a common vacuum level puts them.", "standard_errors": "Rough allowances for tied endings, a field in a slab, charge in r²SCAN's bands or a semimetal's gap on the k-mesh. They aren't statistical, and leave out the method's own error."}, "search": ["the learned potential PET-MAD, with D3's dispersion, relaxed 32 placings of 2 pairs of endings, and has a work of separation of 0.43 J/m² for this one", "ZrSiO₄ ends, before relaxing and in one cell of its face, in O₂, Zr₂Si₂O₄ at 1.2 Å, O₂ at 2.4 Å", "Pt₃Te₄ ends, before relaxing and in one cell of its face, in Te, Pt at 1.2 Å, Pt at 2.7 Å"], "other_endings": ["in the same DFT with Pt₃Te₄ ending in Te, Pt at 1.4 Å, Te at 2.8 Å, which ranks 0.02 J/m² behind: electron barrier 2.17 eV, hole barrier 4.32 eV, dipole −0.06 eV and work of separation 0.34 J/m², with a bare work function of 4.62 eV for Pt₃Te₄ and Te–O nearest across (its joined cell's furthest atom, of O, moved 0.17 Å)", "another pair of endings ties with the first, in this ranking or in the potential's alone, so its values could have come first"], "bonding": "shortest distance across 3.15 Å (Te–O, the film's atom first); contacts within 1.17 times their covalent radii and 0.7 Å of both atoms' shortest: none", "structure": {"cell_A": [[0.0, 6.605, 0.0], [-11.979, 0.0, 0.0], [0.0, 0.0, 44.8]], "symbols": "O O Zr Zr Si Si O O O O O O O O Zr Zr Si Si O O O O O O O O Zr Zr Si Si O O O O O O O O Zr Zr Si Si O O O O O O O O Zr Zr Si Si O O O O O O O O Zr Zr Si Si O O O O O O O O Zr Zr Si Si O O O O O O O O Zr Zr Si Si O O O O O O O O Zr Zr Si Si O O O O O O O O Zr Zr Si Si O O O O O O O O Zr Zr Si Si O O O O O O O O Zr Zr Si Si O O O O O O Te Pt Te Te Pt Pt Te Te Pt Te Te Pt Pt Te Te Pt Te Te Pt Pt Te Te Pt Te Te Pt Pt Te Te Pt Te Te Pt Pt Te Te Pt Te Te Pt Pt Te", "substrate_atoms": 144, "positions_from_the_learned_potential_A": [[-1.24, 3.3, 6.87], [-0.26, 6.6, 6.87], [-4.56, 6.6, 8.09], [-2.92, 3.3, 8.09], [-6.02, 3.3, 7.93], [-1.47, 6.6, 7.93], [-4.88, 2.11, 7.91], [-2.6, 1.19, 7.91], [-4.88, 4.49, 7.91], [-2.6, 5.41, 7.91], [-0.49, 6.6, 9.27], [-1.01, 3.3, 9.27], [-4.09, 6.6, 10.12], [-3.4, 3.3, 10.12], [-1.48, 3.3, 11.34], [-6.01, 6.61, 11.34], [-3.0, 6.6, 11.34], [-4.48, 3.3, 11.34], [-1.93, 5.38, 11.35], [-5.55, 4.52, 11.35], [-1.93, 1.22, 11.34], [-5.55, 2.08, 11.35], [-3.42, 3.3, 12.56], [-4.07, 0.0, 12.56], [-1.07, 3.3, 13.43], [-0.42, 0.0, 13.43], [-4.49, 0.0, 14.64], [-2.99, 3.3, 14.64], [-5.99, 3.3, 14.64], [-1.5, 0.0, 14.64], [-4.92, 2.08, 14.64], [-2.57, 1.22, 14.64], [-4.92, 4.52, 14.64], [-2.57, 5.39, 14.64], [-0.42, 0.0, 15.86], [-1.07, 3.3, 15.86], [-4.07, 0.0, 16.73], [-3.42, 3.3, 16.73], [-1.5, 3.3, 17.95], [-5.99, 0.0, 17.95], [-2.99, 0.0, 17.95], [-4.49, 3.3, 17.95], [-1.92, 5.39, 17.95], [-5.57, 4.52, 17.95], [-1.92, 1.22, 17.95], [-5.57, 2.08, 17.95], [-3.42, 3.3, 19.17], [-4.07, 0.0, 19.17], [-1.07, 3.3, 20.03], [-0.42, 0.0, 20.03], [-4.48, 0.0, 21.23], [-3.01, 3.3, 21.23], [-5.99, 3.3, 21.24], [-1.49, 0.0, 21.24], [-4.93, 2.08, 21.25], [-2.56, 1.22, 21.25], [-4.93, 4.52, 21.25], [-2.56, 5.39, 21.25], [-0.41, 0.0, 22.47], [-1.09, 3.3, 22.47], [-4.02, 0.0, 23.32], [-3.47, 3.31, 23.32], [-1.55, 3.31, 24.49], [-5.94, 0.01, 24.49], [-3.03, 0.02, 24.64], [-4.46, 3.32, 24.64], [-1.89, 5.43, 24.66], [-5.59, 4.51, 24.68], [-1.9, 1.21, 24.67], [-5.59, 2.12, 24.65], [-3.27, 3.34, 25.73], [-4.22, 0.04, 25.73], [-7.23, 3.3, 6.87], [-6.25, 6.6, 6.87], [-10.55, 6.6, 8.09], [-8.91, 3.3, 8.09], [-0.03, 3.3, 7.93], [-7.46, 6.6, 7.93], [-10.87, 2.11, 7.91], [-8.59, 1.19, 7.91], [-10.87, 4.49, 7.91], [-8.59, 5.41, 7.91], [-6.48, 6.6, 9.27], [-7.0, 3.3, 9.27], [-10.08, 6.6, 10.12], [-9.39, 3.3, 10.12], [-7.47, 3.3, 11.34], [-0.02, 6.61, 11.34], [-8.99, 6.6, 11.34], [-10.47, 3.3, 11.34], [-7.92, 5.38, 11.35], [-11.54, 4.52, 11.35], [-7.92, 1.22, 11.34], [-11.54, 2.08, 11.35], [-9.41, 3.3, 12.56], [-10.06, 0.0, 12.56], [-7.06, 3.3, 13.43], [-6.41, 0.0, 13.43], [-10.48, 0.0, 14.64], [-8.98, 3.3, 14.64], [0.0, 3.3, 14.64], [-7.49, 0.0, 14.64], [-10.91, 2.08, 14.64], [-8.56, 1.22, 14.64], [-10.91, 4.52, 14.64], [-8.56, 5.39, 14.64], [-6.41, 0.0, 15.86], [-7.06, 3.3, 15.86], [-10.06, 0.0, 16.73], [-9.41, 3.3, 16.73], [-7.49, 3.3, 17.95], [0.0, 0.0, 17.95], [-8.98, 0.0, 17.95], [-10.48, 3.3, 17.95], [-7.91, 5.39, 17.95], [-11.56, 4.52, 17.95], [-7.91, 1.22, 17.95], [-11.56, 2.08, 17.95], [-9.41, 3.3, 19.17], [-10.06, 0.0, 19.17], [-7.06, 3.3, 20.03], [-6.41, 0.0, 20.03], [-10.46, 0.0, 21.22], [-9.0, 3.3, 21.23], [-0.0, 3.3, 21.24], [-7.48, 6.61, 21.24], [-10.92, 2.08, 21.25], [-8.55, 1.22, 21.25], [-10.92, 4.52, 21.25], [-8.55, 5.39, 21.25], [-6.4, 6.61, 22.47], [-7.08, 3.31, 22.47], [-10.01, 6.6, 23.31], [-9.46, 3.3, 23.31], [-7.54, 3.29, 24.48], [-11.92, 6.6, 24.48], [-9.02, 6.59, 24.63], [-10.45, 3.29, 24.63], [-7.88, 5.4, 24.67], [-11.58, 4.48, 24.65], [-7.88, 1.18, 24.65], [-11.58, 2.1, 24.66], [-9.26, 3.26, 25.72], [-10.2, 6.57, 25.72], [-2.75, 1.34, 37.93], [-4.75, 0.28, 36.47], [-4.75, 2.52, 35.03], [-2.75, 1.46, 32.29], [-4.73, 0.4, 31.0], [-2.76, 5.93, 29.48], [-2.74, 1.57, 28.22], [-6.75, 1.34, 37.93], [-8.74, 0.28, 36.47], [-8.74, 2.52, 35.03], [-6.75, 1.47, 32.25], [-8.75, 0.43, 30.95], [-6.73, 5.98, 29.48], [-6.74, 1.62, 28.17], [-4.75, 4.65, 37.93], [-6.75, 3.58, 36.47], [-6.75, 5.82, 35.03], [-4.76, 4.76, 32.29], [-6.74, 3.73, 30.96], [-4.74, 2.63, 29.48], [-4.76, 4.88, 28.22], [-10.74, 1.34, 37.93], [-0.76, 0.28, 36.47], [-0.76, 2.52, 35.03], [-10.74, 1.48, 32.25], [-0.76, 0.43, 30.96], [-10.74, 5.98, 29.45], [-10.75, 1.65, 28.21], [-8.74, 4.65, 37.93], [-10.74, 3.58, 36.47], [-10.74, 5.82, 35.03], [-8.74, 4.78, 32.26], [-10.73, 3.73, 30.96], [-8.73, 2.68, 29.46], [-8.73, 4.95, 28.21], [-0.76, 4.65, 37.93], [-2.75, 3.58, 36.47], [-2.76, 5.82, 35.03], [-0.76, 4.78, 32.25], [-2.77, 3.7, 31.0], [-0.77, 2.68, 29.48], [-0.76, 4.92, 28.17]], "relaxed_positions_A": [[-1.24, 3.3, 6.87], [-0.26, 6.6, 6.87], [-4.56, 6.6, 8.09], [-2.92, 3.3, 8.09], [-6.02, 3.3, 7.93], [-1.47, 6.6, 7.93], [-4.88, 2.11, 7.91], [-2.6, 1.19, 7.91], [-4.88, 4.49, 7.91], [-2.6, 5.41, 7.91], [-0.49, 6.6, 9.27], [-1.01, 3.3, 9.27], [-4.09, 6.6, 10.12], [-3.4, 3.3, 10.12], [-1.48, 3.3, 11.34], [-6.01, 6.61, 11.34], [-3.0, 6.6, 11.34], [-4.48, 3.3, 11.34], [-1.93, 5.38, 11.35], [-5.55, 4.52, 11.35], [-1.93, 1.22, 11.34], [-5.55, 2.08, 11.35], [-3.42, 3.3, 12.56], [-4.07, 0.0, 12.56], [-1.07, 3.3, 13.43], [-0.42, 0.0, 13.43], [-4.49, 0.0, 14.64], [-2.99, 3.3, 14.64], [-5.99, 3.3, 14.64], [-1.5, 0.0, 14.64], [-4.92, 2.08, 14.64], [-2.57, 1.22, 14.64], [-4.92, 4.52, 14.64], [-2.57, 5.39, 14.64], [-0.42, 0.0, 15.86], [-1.07, 3.3, 15.86], [-4.07, 0.0, 16.73], [-3.42, 3.3, 16.73], [-1.5, 3.3, 17.95], [-5.99, 0.0, 17.95], [-2.99, 0.0, 17.95], [-4.49, 3.3, 17.95], [-1.92, 5.39, 17.95], [-5.57, 4.52, 17.95], [-1.92, 1.22, 17.95], [-5.57, 2.08, 17.95], [-3.42, 3.3, 19.17], [-4.07, 0.0, 19.17], [-1.07, 3.3, 20.03], [-0.42, 0.0, 20.03], [-4.48, -0.0, 21.25], [-3.01, 3.3, 21.25], [-6.0, 3.3, 21.25], [-1.49, -0.0, 21.25], [-4.93, 2.08, 21.25], [-2.56, 1.22, 21.25], [-4.93, 4.52, 21.25], [-2.56, 5.38, 21.25], [-0.4, 0.0, 22.47], [-1.1, 3.3, 22.47], [-4.01, 0.0, 23.31], [-3.47, 3.31, 23.31], [-1.55, 3.31, 24.51], [-5.93, 0.01, 24.51], [-3.02, 0.01, 24.64], [-4.46, 3.31, 24.64], [-1.9, 5.42, 24.63], [-5.6, 4.5, 24.66], [-1.89, 1.2, 24.67], [-5.59, 2.12, 24.63], [-3.26, 3.33, 25.72], [-4.22, 0.03, 25.72], [-7.23, 3.3, 6.87], [-6.25, 6.6, 6.87], [-10.55, 6.6, 8.09], [-8.91, 3.3, 8.09], [-0.03, 3.3, 7.93], [-7.46, 6.6, 7.93], [-10.87, 2.11, 7.91], [-8.59, 1.19, 7.91], [-10.87, 4.49, 7.91], [-8.59, 5.41, 7.91], [-6.48, 6.6, 9.27], [-7.0, 3.3, 9.27], [-10.08, 6.6, 10.12], [-9.39, 3.3, 10.12], [-7.47, 3.3, 11.34], [-0.02, 6.61, 11.34], [-8.99, 6.6, 11.34], [-10.47, 3.3, 11.34], [-7.92, 5.38, 11.35], [-11.54, 4.52, 11.35], [-7.92, 1.22, 11.34], [-11.54, 2.08, 11.35], [-9.41, 3.3, 12.56], [-10.06, 0.0, 12.56], [-7.06, 3.3, 13.43], [-6.41, 0.0, 13.43], [-10.48, 0.0, 14.64], [-8.98, 3.3, 14.64], [0.0, 3.3, 14.64], [-7.49, 0.0, 14.64], [-10.91, 2.08, 14.64], [-8.56, 1.22, 14.64], [-10.91, 4.52, 14.64], [-8.56, 5.39, 14.64], [-6.41, 0.0, 15.86], [-7.06, 3.3, 15.86], [-10.06, 0.0, 16.73], [-9.41, 3.3, 16.73], [-7.49, 3.3, 17.95], [0.0, 0.0, 17.95], [-8.98, 0.0, 17.95], [-10.48, 3.3, 17.95], [-7.91, 5.39, 17.95], [-11.56, 4.52, 17.95], [-7.91, 1.22, 17.95], [-11.56, 2.08, 17.95], [-9.41, 3.3, 19.17], [-10.06, 0.0, 19.17], [-7.06, 3.3, 20.03], [-6.41, 0.0, 20.03], [-10.47, -0.0, 21.25], [-9.0, 3.3, 21.25], [-0.01, 3.3, 21.25], [-7.48, 6.6, 21.25], [-10.92, 2.08, 21.25], [-8.55, 1.22, 21.25], [-10.92, 4.52, 21.25], [-8.55, 5.38, 21.25], [-6.39, 6.6, 22.47], [-7.08, 3.31, 22.47], [-10.0, 6.6, 23.3], [-9.46, 3.3, 23.3], [-7.54, 3.29, 24.52], [-11.92, 6.59, 24.52], [-9.01, 6.59, 24.63], [-10.46, 3.29, 24.63], [-7.88, 5.4, 24.66], [-11.58, 4.48, 24.62], [-7.88, 1.18, 24.62], [-11.59, 2.1, 24.66], [-9.26, 3.27, 25.7], [-10.21, 6.57, 25.71], [-2.75, 1.35, 37.99], [-4.75, 0.29, 36.52], [-4.75, 2.53, 35.08], [-2.75, 1.46, 32.39], [-4.71, 0.39, 31.08], [-2.74, 5.93, 29.56], [-2.73, 1.58, 28.33], [-6.74, 1.35, 37.99], [-8.74, 0.29, 36.52], [-8.74, 2.53, 35.08], [-6.74, 1.48, 32.3], [-8.77, 0.42, 31.06], [-6.73, 6.02, 29.56], [-6.75, 1.65, 28.2], [-4.75, 4.65, 37.99], [-6.74, 3.59, 36.52], [-6.75, 5.83, 35.08], [-4.75, 4.76, 32.39], [-6.74, 3.76, 31.05], [-4.76, 2.63, 29.56], [-4.77, 4.88, 28.33], [-10.74, 1.35, 37.99], [-0.75, 0.29, 36.52], [-0.76, 2.53, 35.08], [-10.74, 1.48, 32.35], [-0.76, 0.45, 31.05], [-10.75, 5.98, 29.55], [-10.76, 1.65, 28.31], [-8.74, 4.65, 37.99], [-10.74, 3.59, 36.52], [-10.74, 5.83, 35.08], [-8.74, 4.78, 32.35], [-10.71, 3.72, 31.06], [-8.73, 2.68, 29.55], [-8.72, 4.95, 28.31], [-0.76, 4.65, 37.99], [-2.75, 3.59, 36.52], [-2.75, 5.83, 35.08], [-0.76, 4.78, 32.3], [-2.79, 3.69, 31.08], [-0.77, 2.72, 29.56], [-0.75, 4.95, 28.2]], "largest_force_eV_per_A": 0.064}, "run_times": ["structure search with the learned potential PET-MAD and D3 (186 atoms): 731 s on 16 vCPUs (AMD EPYC).", "r²SCAN+rVV10 potentials and edges of a bulk crystal in our DFT code (12 atoms): 5 s on 16 vCPUs (AMD EPYC).", "HSE06 band edges of a bulk crystal in our DFT code (12 atoms): 9 s on 16 vCPUs (AMD EPYC).", "r²SCAN+rVV10 relaxation of a slab in our DFT code, 5 runs (42 to 186 atoms): 63 to 991 s each on 16 vCPUs (AMD EPYC).", "r²SCAN+rVV10 single point of a slab in our DFT code, 2 runs (186 atoms): 241 to 253 s each on 60 vCPUs (Intel Xeon).", "r²SCAN+rVV10 single point of a slab in our DFT code, 3 runs (42 to 144 atoms): 53 to 166 s each on 16 vCPUs (AMD EPYC)."]}